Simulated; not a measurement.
{"formula": "FrAg2CuSe2", "space_group": "C2/m", "property": "band gap", "method": {"name": "HSE06, without phonons or spin–orbit coupling, but for the values that name the coupling", "program": "dft", "known_error": "In our tests on 80 compounds of Cu or Ag, HSE06 missed the measured gap by 0.35 eV on average, and was usually too narrow."}, "notes": ["The change that spin–orbit coupling makes to the gap is from HSE06 made self-consistent with it.", "Coordinates of k are in the reciprocal axes of the conventional cell.", "The remaining notes are on the crystal's structure and ground state.", "Nearly all the compounds of Fr from which the hull is built are copies of like elements' compounds, so a missing competing phase is likelier than usual."], "values": {"band_gap_eV": 2.61, "gap_type": "indirect", "valence_top_at": "zone-boundary point k = (0, 0, 0.5)", "conduction_bottom_at": "zone-boundary point k = (1, 0, 0)", "least_direct_gap_eV": 2.87, "least_direct_gap_at": "zone-boundary point k = (0, 0, 0.5)", "band_gap_with_spin_orbit_eV": 2.54, "least_direct_gap_with_spin_orbit_eV": 2.8}, "structure": {"cell": {"a": 9.537, "b": 5.964, "c": 6.714, "beta": 90.82}, "sites": [["Fr", "2a", 0, 0, 0], ["Ag", "4f", 0.25, 0.25, 0.5], ["Cu", "2d", 0, 0.5, 0.5], ["Se", "4i", 0.3496, 0, 0.2361]], "relaxed_in": "r²SCAN+rVV10", "starting_structure": "a guess, made by putting other elements into another crystal's structure, with its cell estimated from like compounds, by learned potentials and a fit to DFT's volumes"}, "ground_state": {"method": "r²SCAN+rVV10", "program": "dft", "energy_above_hull_meV_per_atom": 63, "band_gap_eV": 1.88, "band_gap_with_spin_orbit_eV": 1.84, "magnetic_order": "none"}, "run_times": {"this_property": ["HSE06 single point with band energies, 2 runs (6 atoms): 11 s (18 k-points, bands at 1 k-point) and 36 s (48 k-points, bands at 3 k-points) on 16 vCPUs (Intel Xeon).", "HSE06+SOC single point with band energies (6 atoms, 18 k-points, bands at 1 k-point): 64 s on 32 vCPUs (AMD EPYC).", "Together these used 47 vCPU-minutes."]}}